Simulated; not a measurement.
{"film": "amorphous InGaZnO₄", "defect": "one H in an oxygen vacancy", "series": "Single H atoms in oxygen vacancies in amorphous InGaZnO₄, from site to site", "method": "Plane-wave PAW DFT in our DFT code, at the one k-point (¼, ¼, ¼) and at the film's own fixed lattice. r²SCAN found the structures, with the middle of a smooth cutoff at 330 eV in the searches and then at 540 eV. HSE06, DD-PBE0 and HISS are single points at those structures, at 510 eV. DD-PBE0 has 1/ε∞ = 0.276 of exact exchange, by the film's calculated ε∞, and HISS is a double range-separated hybrid. An even number of electrons was relaxed without spin, and then tested for a lower magnetic state in r²SCAN, but in the hybrids only at saddles with a narrow gap. \"HSE06, relaxed\" is no single point, but has each structure converged again in HSE06. At each charge DFT relaxed starting structures about the site, and for a full shell that stayed there a learned potential proposed more. The lowest form at the site was taken, which needn't be the lowest in the cell. Where hops were searched, it then settled, step by step, into any lower minimum that it reaches with its electrons kept, either over less than 0.2 eV or, if that minimum is no hop away, by a way no higher than its lowest hop. Values are for the settled form unless they say otherwise. Only forms with the H on metal were searched, and a hydroxyl beside trapped electrons may lie lower. Further electrons count as the defect's if a metal within 4.2 Å of the H has a good share of them, so their trap may be a new bond beside it. Some starts at −1 moved metals or an O by 1 to 3 Å to make room for one, and how fast such a form arises is unknown. The learned potential followed up only the first round of those starts, and only where that gave a new or lower form. A hop moves an O or H by over 1.5 Å to another site, or changes what an H is bonded to. It keeps any trapped electrons at every minimum and saddle on its way, and in r²SCAN has a barrier back of at least 0.15 eV. Its barrier is r²SCAN's highest saddle over the start, with no zero-point energy or correction for images. Where it has several, those within 0.1 eV of that one were tested too, and some lower ones, as where its prefactor is large. Its rate adds the waiting time over any of them that lengthens the wait by a quarter or more in some method. An untested one may still be the slowest. A rate is along that one way, and counts no time in any minimum but the start. A hop's end may fall further. A single hop may be undone, so these aren't the activation energies of diffusion. Climbing-image nudged elastic bands (NEBs) ran towards the likeliest neighbouring minima. A saddle was sought at each hump, and any that converged was relaxed down both sides, until saddles, or NEBs with no hump, joined the two ends, or a few rounds had run. The lowest hops found are given, with each sort of end in turn. Rates are from harmonic transition-state theory with quantum modes and no thermal expansion, times Skodje and Truhlar's tunnelling factor for a parabolic barrier. A prefactor is one saddle's rate divided by exp(−barrier/kT), so it includes the zero-point energy, which the barrier leaves out. Every method's rate has r²SCAN's prefactor, in which any other mode within 15 cm⁻¹ of zero counts as 15. The modes are the whole cell's, at the lower cutoff. Structures and charges are r²SCAN's. In, Ga and Zn count as bonded to O within 2.65, 2.35 and 2.5 Å, and to H within 2.45, 2.2 and 2.25. A bond to O is broken or made if it passes that by 0.15 Å on both sides. Coordinates are in Å from the O, the vacant site, the H or the middle of two H.", "film's_making": "The film is modelled by 8 cubic, periodic and stoichiometric cells of 168 atoms, with no surface and no hydrogen of their own. A learned potential cooled each from a melt, at 10 K/ps from 1,900 to 700 K, at no pressure. r²SCAN relaxed the cells to zero pressure, though a cube keeps a shear stress of about 1 GPa, and aged them: it put a vacancy (neutral, and +2) or a proton at each O, or a hydride beside each metal atom, relaxed, undid that and relaxed again, and kept any form that was over 0.04 eV lower with no O–O or metal–metal bond. A wider search can still find lower ones. A sputtered or ALD film isn't made so, and its structure may differ.", "known_errors": "At 34 sites r²SCAN's search was repeated with twice the effort and another seed. Of their 50 lowest barriers, 37 stayed within 0.05 eV. The rest moved by a median of 24%, and three several-fold, mostly as the defect began in another form. At the full cutoff and with opposite finite differences, 12 hops' r²SCAN prefactors moved by 0.08 of a decade (root mean square; 20%), but the harmonic approximation itself wasn't tested. Converged again in cells eight times as large, in r²SCAN at the lower cutoff, 61 barriers moved by 0.10 eV (root mean square; 12% of their mean), and most where the defect rearranges the film widely. Nine more had saddles whose filled level lay over r²SCAN's conduction edge or within 0.3 eV of it, and at least four of those ionised. Even with their electrons kept at the defect, the nine fell by 25% on average (17% in HSE06 at those structures), and two by over 75%. At the same structures, 31 r²SCAN barriers differed in VASP by 0.05 eV (root mean square; 6%). Against the RPA at the same structures, 36 barriers of defects with H were on average 12% lower in r²SCAN, and 7 to 8% in HSE06 and DD-PBE0, while HISS's scattered by 12%. For 24 of bare vacancies, the root mean square difference was 5% in HSE06 and DD-PBE0, 10% in r²SCAN and 14% in HISS.", "lab_check": "We found no measured barrier or rate that is known to be this defect's, so these values are unchecked. Models of films' anneals and transistors' drift that were built on like calculations have missed their tests against measurements.", "cell": {"atoms": "In24 Ga24 Zn24 O96", "side_Å": 12.75, "film's_density_g/cm³": 5.84}, "site": "cell 6, site 131 (InGaZn2), an O that was chosen at random, apart from its cell's others", "charges": [{"charge": "+1", "start": {"vacant_O_site_in_the_perfect_film": {"its_metals_(and_how_many_O_each_has)": "Ga at 1.86 Å (5 O), Zn at 1.97 Å (4 O), Zn at 2.14 Å (5 O), In at 2.20 Å (5 O)", "Bader_charge_e": -1.31, "electron's_potential_energy_over_the_mean_at_O_eV": -0.03}, "hydrogen_is": "H on metal", "hydrogen": [{"nearest_O_Å": 2.485, "its_metals": "Zn at 1.57 Å (3 O), In at 2.25 Å (6 O)", "Bader_charge_e": -0.4}]}, "search": "36 relaxations at neighbouring places, 17 NEBs and 27 saddles", "ionising": "It can give electrons to the conduction band, as it becomes a hydroxyl. In r²SCAN the lowest such way found has its top 1.10 eV over the start. That is only an upper bound, and has no rate, since the band lies well over its true edge at this k-point. That way is lower than any hop that was found at this charge, so in r²SCAN it would probably ionise first.", "hops": [{"hop": "H moves among the metals", "saddles_on_the_way": 2, "H_moves_Å": [3.39], "film's_change": {"furthest_move": "O by 1.38 Å", "move_over_0.5_Å": "2 O, 2 Zn and 1 In", "bonds_broken": "1 In–O and 2 Zn–O", "bonds_made": "1 In–O and 1 Zn–O"}, "saddle": {"its_unstable_mode_moves_most": "H", "hydrogen": [{"nearest_O_Å": 2.151, "its_metals": "Zn at 1.64 Å (4 O), Zn at 1.82 Å (4 O), In at 2.35 Å (6 O)", "Bader_charge_e": -0.43}], "atoms_within_3.5_Å_of_the_moving_H_xyz": "H 0.00 0.00 0.00; Zn -1.57 -0.36 0.30; Zn 0.37 1.60 -0.79; O 1.98 0.00 -0.85; O -1.63 1.43 -0.83; In 1.21 -1.96 -0.44; O -0.63 -2.18 0.85; In 1.96 0.65 1.52; O 0.17 0.25 2.55; O 1.80 -1.52 1.68; O 1.80 2.45 0.32; Ga 0.08 -1.60 2.63; Zn -2.11 0.34 -2.28; O -2.78 -1.09 -1.23"}, "end": {"hydrogen_is": "H on metal", "hydrogen": [{"nearest_O_Å": 2.423, "its_metals": "Zn at 1.72 Å (4 O), Zn at 2.03 Å (4 O), In at 2.15 Å (5 O)", "Bader_charge_e": -0.47}]}, "end_over_the_start_eV": {"r²SCAN": 1.33, "HSE06": 1.31, "DD-PBE0": 1.33, "HISS": 1.37, "HSE06, relaxed": 1.31}, "barrier_eV": {"r²SCAN": 1.67, "HSE06": 1.68, "DD-PBE0": 1.7, "HISS": 1.8}, "barrier's_range_across_methods": {"eV": 0.12, "percent_of_their_mean": 7}, "repeats": [{"method": "r²SCAN in VASP 6.6.1, with its usual PAW potentials (In_d, Ga_d, Zn, O and H), at 600 eV and at the same k-point and structures. Where a filled level lies within 0.5 eV of the conduction edge, the lower of a singlet and a triplet is taken. A charged cell's PBEsol start warns of BRMIX, as it begins from neutral atoms.", "barrier_eV": 1.72}], "notes": ["At the saddle, relaxing in HSE06 led to another structure, with a move of 0.7 Å, so that has no value.", "It has no rates, as the start or the saddle has another imaginary mode, or the saddle none."]}, {"hop": "from H on metal to a hydroxyl", "saddles_on_the_way": 2, "H_moves_Å": [2.45], "film's_change": {"furthest_move": "Zn by 1.21 Å", "move_over_0.5_Å": "2 Zn and 1 O", "bonds_broken": "3 Zn–O", "bonds_made": "2 Zn–O"}, "saddle": {"its_unstable_mode_moves_most": "H", "hydrogen": [{"nearest_O_Å": 1.411, "next_O_Å": 2.53, "between_those_O_Å": 2.9, "nearest_O's_metals": "Zn at 1.92 Å (4 O), Zn at 1.94 Å (5 O), Zn at 1.96 Å (4 O)", "its_metals": "Zn at 1.68 Å (3 O), Zn at 2.06 Å (4 O), Zn at 2.25 Å (5 O)", "Bader_charge_e": 0.01}], "atoms_within_3.5_Å_of_the_moving_H_xyz": "H 0.00 0.00 0.00; O -0.45 0.83 1.05; Zn -0.37 -1.36 -0.92; Zn 1.42 1.30 0.72; Zn -0.75 -0.87 1.93; O -1.98 -1.54 0.35; Zn -2.13 1.67 0.62; O -1.35 -0.14 -2.45; O 2.65 -0.38 0.85; O 1.28 2.65 -0.59; In 2.04 -2.41 1.10; O 0.23 -2.55 2.35", "imaginary_wavenumber_cm⁻¹": 1169}, "end": {"hydrogen_is": "a hydroxyl", "hydrogen": [{"nearest_O_Å": 0.976, "next_O_Å": 2.42, "between_those_O_Å": 3.37, "nearest_O's_metals": "Zn at 2.02 Å (4 O), Zn at 2.05 Å (4 O), Zn at 2.05 Å (5 O)", "Bader_charge_e": 0.56}], "trapped_electrons": {"of_the_highest_filled_level": "Zn with 2 O has 25% (and gains 0.66 e), In with 6 O has 10% (and gains 0.29 e)", "closest_of_those_metals": "Zn–In at 2.72 Å, against 4.09 in the perfect film"}}, "end_over_the_start_eV": {"r²SCAN": 1.01, "HSE06": 0.99, "DD-PBE0": 1.05, "HISS": 1.36, "HSE06, relaxed": 0.96}, "barrier_eV": {"r²SCAN": 1.81, "HSE06": 2.01, "DD-PBE0": 2.11, "HISS": 2.47, "HSE06, relaxed": 1.99}, "barrier's_range_across_methods": {"eV": 0.66, "percent_of_their_mean": 32}, "zero-point_change_eV": -0.11, "rates": {"100 °C": {"prefactor_THz": 4000.0, "log10_of_the_rate_per_second": {"r²SCAN": -8.9, "HSE06": -11.6, "DD-PBE0": -12.8, "HISS": -17.8, "HSE06, relaxed": -11.3}, "range_in_decades": 8.9, "H's_rate_over_D's": 3.1}, "250 °C": {"prefactor_THz": 1300.0, "log10_of_the_rate_per_second": {"r²SCAN": -2.3, "HSE06": -4.2, "DD-PBE0": -5.2, "HISS": -8.7, "HSE06, relaxed": -4.0}, "range_in_decades": 6.3, "H's_rate_over_D's": 2.0}, "400 °C": {"prefactor_THz": 870.0, "log10_of_the_rate_per_second": {"r²SCAN": 1.4, "HSE06": -0.1, "DD-PBE0": -0.8, "HISS": -3.6, "HSE06, relaxed": 0.0}, "range_in_decades": 4.9, "H's_rate_over_D's": 1.7}}}, {"hop": "from H on metal to a hydroxyl", "saddles_on_the_way": 1, "H_moves_Å": [2.54], "film's_change": {"furthest_move": "Zn by 1.78 Å", "move_over_0.5_Å": "1 Zn", "bonds_broken": "1 In–O and 3 Zn–O", "bonds_made": "1 Zn–O"}, "saddle": {"its_unstable_mode_moves_most": "H", "hydrogen": [{"nearest_O_Å": 1.336, "next_O_Å": 2.84, "between_those_O_Å": 3.33, "nearest_O's_metals": "Ga at 1.87 Å (4 O), Zn at 1.94 Å (4 O), Zn at 1.96 Å (4 O)", "its_metals": "Zn at 1.68 Å (2 O)", "Bader_charge_e": 0.13}], "atoms_within_3.5_Å_of_the_moving_H_xyz": "H 0.00 0.00 0.00; O -0.92 0.09 -0.97; Zn 1.22 0.04 1.15; Ga 0.41 -0.25 -2.24; Zn -1.20 2.00 -1.02; O -1.52 -1.41 1.94; O 0.01 0.86 2.73; O 1.55 1.17 -2.15; Ga 1.85 2.29 -0.65; Zn -2.68 -0.73 -1.17; O 0.93 -2.01 -2.18; Zn -1.69 1.63 2.23; O -2.08 2.42 0.56; O 1.85 2.72 1.10; O -2.00 -2.63 -1.08", "imaginary_wavenumber_cm⁻¹": 951}, "end": {"hydrogen_is": "a hydroxyl", "hydrogen": [{"nearest_O_Å": 0.987, "next_O_Å": 2.06, "between_those_O_Å": 2.97, "nearest_O's_metals": "Ga at 1.96 Å (4 O), Zn at 2.02 Å (4 O), Zn at 2.02 Å (4 O)", "Bader_charge_e": 0.62}], "trapped_electrons": {"of_the_highest_filled_level": "Zn with 2 O has 26% (and gains 0.77 e), Ga with 4 O has 10% (and gains 0.33 e)", "closest_of_those_metals": "Zn–Ga at 2.49 Å, against 3.37 in the perfect film"}}, "end_over_the_start_eV": {"r²SCAN": 1.32, "HSE06": 1.42, "DD-PBE0": 1.49, "HISS": 1.82, "HSE06, relaxed": 1.4}, "barrier_eV": {"r²SCAN": 1.92, "HSE06": 2.07, "DD-PBE0": 2.14, "HISS": 2.43, "HSE06, relaxed": 2.06}, "barrier's_range_across_methods": {"eV": 0.51, "percent_of_their_mean": 24}, "zero-point_change_eV": -0.07, "rates": {"100 °C": {"prefactor_THz": 860.0, "log10_of_the_rate_per_second": {"r²SCAN": -10.9, "HSE06": -13.0, "DD-PBE0": -14.0, "HISS": -17.9, "HSE06, relaxed": -12.9}, "range_in_decades": 6.9, "H's_rate_over_D's": 2.5}, "250 °C": {"prefactor_THz": 410.0, "log10_of_the_rate_per_second": {"r²SCAN": -3.8, "HSE06": -5.3, "DD-PBE0": -6.0, "HISS": -8.8, "HSE06, relaxed": -5.2}, "range_in_decades": 4.9, "H's_rate_over_D's": 1.9}, "400 °C": {"prefactor_THz": 300.0, "log10_of_the_rate_per_second": {"r²SCAN": 0.1, "HSE06": -1.0, "DD-PBE0": -1.6, "HISS": -3.7, "HSE06, relaxed": -0.9}, "range_in_decades": 3.8, "H's_rate_over_D's": 1.6}}}]}], "note_on_the_runs": "A run of rough relaxations has up to four, with the time of all and the steps of the longest.", "run_times": ["rough r²SCAN relaxations of a search, in our DFT code, 9 runs (168 atoms): 317 to 594 s each on 8 vCPUs (AMD EPYC).", "rough r²SCAN bands, with their saddles and descents, in our DFT code, 17 runs (168 atoms): 255 to 2,369 s each on 8 vCPUs (AMD EPYC).", "r²SCAN saddle search and single point, in our DFT code, 4 runs (168 atoms): 225 to 290 s each on 8 vCPUs (AMD EPYC).", "single points in HSE06, DD-PBE0, HISS, with the search for lower states, in our DFT code, 6 runs (168 atoms): 38 to 116 s each on one H200.", "HSE06 saddle search and single point, in our DFT code, 3 runs (168 atoms): 29 to 45 s each on one H200.", "r²SCAN relaxation and single point, in our DFT code, 3 runs (168 atoms): 249 to 274 s each on 8 vCPUs (AMD EPYC).", "HSE06 relaxation and single point, in our DFT code, 3 runs (168 atoms): 21 to 31 s each on one H200.", "the whole cell's rough r²SCAN force constants, by finite differences, in our DFT code, 4 runs (168 atoms): 155 to 199 s each on one H200."]}